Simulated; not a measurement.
{"formula": "La4SiO8", "space_group": "Pnma", "property": "elastic stiffness", "method": {"name": "r²SCAN, from the stresses under strains of about 1% with the atoms relaxed, at 0 K", "program": "dft", "known_error": "In our tests of r²SCAN on semiconductors and insulators without moments, the bulk modulus was typically 6% from the measured one (167 crystals), and the shear modulus 4%, mostly too high (57)."}, "notes": ["The constants are the independent ones, in Voigt's notation, with x along a and y in the plane of a and b.", "The first three moduli are a polycrystal's, as Hill's means of Reuss's and Voigt's bounds, and they give the sound speeds and the Debye temperature. The hydrostatic bulk modulus is a single crystal's, in the limit of zero pressure. The minimum conductivity is Cahill's estimate of what vibrations alone would carry in the same solid fully disordered, at high temperature, and isn't the crystal's.", "An elastically stable crystal can still have unstable vibrations.", "The remaining notes are on the crystal's structure and ground state.", "The gap in r²SCAN is typically 20 to 30% too narrow, by our tests."], "values": {"bulk_modulus_GPa": 119, "shear_modulus_GPa": 44.4, "young_modulus_GPa": 118, "poisson_ratio": 0.33, "elastically_stable": true, "elastic_constants_GPa": {"C11": 132, "C12": 86.4, "C13": 93.6, "C22": 198, "C23": 98.1, "C33": 223, "C44": 47.2, "C55": 42.3, "C66": 45.4}, "density_g_per_cm3": 5.89, "hydrostatic_bulk_modulus_GPa": 115, "bulk_modulus_bounds_GPa": [115, 123], "shear_modulus_bounds_GPa": [43.5, 45.3], "universal_anisotropy_index": 0.28, "bulk_over_shear_modulus": 2.68, "young_moduli_along_x_y_z_GPa": [79.1, 133, 147], "linear_compressibilities_along_x_y_z_per_TPa": [5.27, 2.08, 1.36], "longitudinal_sound_speed_km_per_s": 5.5, "transverse_sound_speed_km_per_s": 2.75, "mean_sound_speed_km_per_s": 3.08, "debye_temperature_K": 368, "minimum_lattice_thermal_conductivity_W_per_m_K": 0.99}, "structure": {"cell": {"a": 18.127, "b": 7.642, "c": 5.795}, "sites": [["La", "4c", 0.0095, 0.25, 0.0124], ["La", "4c", 0.2185, 0.25, 0.0275], ["La", "8d", 0.1053, 0.0085, 0.514], ["Si", "4c", 0.3082, 0.25, 0.4927], ["O", "4c", 0.1166, 0.25, 0.2592], ["O", "4c", 0.1246, 0.25, 0.7688], ["O", "4c", 0.3386, 0.25, 0.7605], ["O", "4c", 0.3764, 0.25, 0.3014], ["O", "8d", 0.0043, 0.5148, 0.26], ["O", "8d", 0.2409, 0.5747, 0.9328]], "relaxed_in": "r²SCAN", "starting_structure": "a guess, made by putting other elements into another crystal's structure, and relaxing or resizing it with learned potentials"}, "ground_state": {"method": "r²SCAN", "program": "dft", "energy_above_hull_meV_per_atom": 0, "magnetic_order": "none"}, "run_times": {"this_property": ["r²SCAN relaxation in a fixed cell for the elastic constants, 7 runs (52 atoms, 24 k-points): from 28 s (3 steps) to 78 s (6 steps) on 16 vCPUs (AMD EPYC), summing to 5.9 min."]}}